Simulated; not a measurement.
{"formula": "Sr2LuOsO6", "space_group": "P2_1/c", "property": "Bader charges", "method": {"name": "r²SCAN, with Bader's analysis of the density", "program": "our DFT code", "known_error": "In our tests on over 100 crystals, our DFT code's and VASP's mean charges of an element differed by 0.01 e in the median, and by about 0.3 e at most, in perchlorates, where our DFT code's match a calculation with all the electrons."}, "notes": ["A Bader charge is not an oxidation state: in a salt it's usually smaller, and in an alloy it also counts how the atoms share the space.", "Our own script averages the atoms' charges, and gives any maximum of the density on a bond between two like atoms of a non-metal or metalloid to those atoms.", "The values leave out spin–orbit coupling.", "The remaining notes are on the crystal's structure and ground state.", "The magnetic orders were compared without spin–orbit coupling, which is strong on Os, and can change which is lowest.", "r²SCAN can choose the wrong magnetic order, or give one to a crystal that really has none."], "caution": "The crystal's structure or ground state is in some doubt; see the notes after the results.", "values": {"mean_charges_e": {"Sr": 1.62, "Lu": 2.16, "Os": 2.35, "O": -1.29}, "mean_basin_volumes_Å3": {"Sr": 16.3, "Lu": 11.3, "Os": 10.6, "O": 13.3}}, "structure": {"cell": {"a": 5.745, "b": 5.763, "c": 9.934, "beta": 125.12}, "sites": [["Sr", "4e", 0.2564, 0.0285, 0.7507], ["Lu", "2a", 0, 0, 0], ["Os", "2d", 0.5, 0, 0.5], ["O", "4e", 0.1982, 0.0133, 0.2632], ["O", "4e", 0.2646, 0.7051, 0.0338], ["O", "4e", 0.3316, 0.2295, 0.0347]], "relaxed_in": "r²SCAN", "starting_structure": "a guess, made by putting other elements into another crystal's structure, and relaxing or resizing it with learned potentials"}, "ground_state": {"method": "r²SCAN", "program": "our DFT code", "energy_above_hull_meV_per_atom": 0, "magnetic_order": "antiferromagnetic"}, "notes_on_the_results": {"notes": ["The remaining notes are on the crystal's structure and ground state.", "Without a U, the gap in r²SCAN of a compound with moments on an open d shell can be several times too narrow."]}, "run_times": {"this_property": ["Our DFT code, r²SCAN single point with Bader charges (20 atoms, 150 k-points, spin-polarised): 92 s on 16 vCPUs (Intel Xeon)."]}}